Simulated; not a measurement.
{"reaction": "Rh(Me-amd)(CO)2 + SiH2Cl2 → RhCl(CO)2 + SiH2ClN(C(CH3)(NCH3))(CH3)", "what": "Exchange of ligands in the gas: Me-amd on Rh changes places with Cl on the Si of SiH2Cl2.", "abbreviations": {"Me-amd": "N,N'-dimethylacetamidinate, C4H9N2"}, "about": "One reaction of two uncharged molecules in the gas. The first is a precursor for atomic layer or chemical vapour deposition, a fragment of one or the product of its earlier exchanges, and the other a co-reactant, etchant, by-product or radical that it may meet. Such reactions run where doses overlap, and are only analogues of those on a surface. The reaction was listed by rule, so the same pair may react faster in another way, and its molecules may never have been made. Each is taken as a monomer, though some, such as BH3 and many of Al's, dimerise. Formulas show which atoms are joined, and no multiple bonds.", "method": {"program": "PySCF 2.15.1, in Gaussian basis sets with density fitting. Elements beyond Kr have scalar-relativistic core potentials, and lighter ones no relativity.", "search": "The learned potential OrbMol-v2 searched each molecule's shapes, conformers and spins. It sought the path from random guesses with the bonds half made, and by drawing the free molecules together, and followed each saddle down on both sides. Isomers of one complex are taken to interconvert freely.", "structures": "The lowest few forms of each molecule and the lowest path's saddles were relaxed in ωB97X-D3(BJ), in def2-TZVP with def2-SVP on C and H. So were that path's intermediates, and the reactants' complex and the deepest one where the potential binds them by over 34 kJ/mol, in one whole spin. That functional also gave the harmonic vibrations (by finite differences), the dipoles, the Mayer bond orders and the Hirshfeld charges, whose free atoms are spherical, spin-restricted Hartree–Fock ones.", "energies": "Single points on those structures in def2-TZVPD, with no counterpoise correction. ωB97M-V is the main method, and each molecule has the spin that is lowest in it. Open shells are unrestricted, and so is a singlet saddle, pair's complex or molecule with a partly filled d shell, where ωB97X-D3(BJ) finds that lower. Those states were tested for stability only in that functional, from which the others start. The d⁰ molecules of Cr, Ru and Os were tested too, unless a doubt says otherwise, but are taken as open shells only where all four functionals prefer that by 8 kJ/mol or more, since exact exchange favours it. Other singlet molecules are restricted and untested. r²SCAN has no exact exchange, and usually puts barriers too low. Spin–orbit coupling is left out, but for the levels of free O, OH and halogen atoms, which are from separate first-order PBE0 runs in our DFT code.", "thermal_terms": "Ideal gases at 1 bar, of rigid rotors with unscaled harmonic vibrations, each in one conformer. The entropy of modes under about 100 cm⁻¹ is damped by Grimme's formula. All the methods share these terms.", "rates": "Transition-state theory from the free reactants over each saddle, with Eckart's tunnelling. That is in series with their meeting, as hard spheres 5 Å across, and with the products' parting, by detailed balance with such a meeting (or for a single product, with its falling apart at kT/h). They're forward rates, in the limit of high pressure, with any complex in a steady state. An error of 10 kJ/mol changes one eightfold at 300 °C. The shared entropies' error can be tenfold too, and isn't in the spread."}, "known_errors": ["Against measurements on small molecules, ωB97M-V missed three of our five marks. Its reaction enthalpies are off by 7 kJ/mol on average (8%) in 27 cases with no transition metal, which passed, and by 20 (24%) in 14 with one, which missed. Its 16 rates of abstraction are off threefold on average, which passed. Its 12 other rates are off twentyfold, and their changes between like cases by 106%, which missed. The worst are its only two of transition metals: Ti(NMe2)4 with NH3 is ten million times too slow, for no known reason, and Fe(CO)4 with H2, which changes spin, 20,000 times too fast. Its 20 activation energies are off by 7 kJ/mol (42%), which missed. In that order CCSD(T), which lacks that Ti case, is off by 6%, 16%, elevenfold, eightfold and 21%. Four more cases have no calculated rate. Nearly all the rates are of silanes and germanes, and none is of Mo, W, Ru, Rh or Ir, nor of an exchange between centres, a silylation, an addition to an oxo or a transfer of O.", "In 47 random cases with a rate, most of them small, a separate search from other random starts gave one over ten times higher in 1 (2%), by 300,000 times, and over ten times lower in 2.", "DFT refines only the potential's lowest saddle for a stage, unless that fails. "], "molecules": {"Rh(Me-amd)(CO)2": {"spin": "singlet", "reacting_bonds": ["Rh–N 2.07 Å, order 0.47; summed over that group's 2 donor atoms, 0.93"], "charges_e": ["Rh +0.22"], "dipole_D": 3.68, "symmetry_number": 1}, "SiH2Cl2": {"spin": "singlet", "reacting_bonds": ["Si–Cl 2.04 Å, order 1.18"], "charges_e": ["Si +0.35"], "dipole_D": 1.23, "symmetry_number": 2}, "RhCl(CO)2": {"spin": "singlet", "reacting_bonds": ["Rh–Cl 2.24 Å, order 0.84"], "charges_e": ["Rh +0.27"], "dipole_D": 3.4, "symmetry_number": 1}, "SiH2ClN(C(CH3)(NCH3))(CH3)": {"spin": "singlet", "reacting_bonds": ["Si–N 1.79 Å, order 0.88; summed over that group's 2 donor atoms, 1.37"], "charges_e": ["Si +0.33"], "dipole_D": 6.37, "symmetry_number": 1}}, "reaction_enthalpy_at_298_K_kJ_mol": {"ωB97M-V": 58.5, "PW6B95-D3(BJ)": 52.4, "PBE0-D3(BJ)": 55.6, "r²SCAN-D4": 67.8, "range": "15.4 kJ/mol, 26% of their mean size", "signs": "agree"}, "of_which_zero_point_kJ_mol": 0.7, "reaction_entropy_at_298_K_J_mol_K": 19.9, "ωB97M-V_reaction_free_energy_at_1_bar_kJ_mol": {"100 °C": 51.0, "200 °C": 48.8, "300 °C": 46.6, "400 °C": 44.3}, "paths": [{"whole_spin": "singlet", "tries": 176, "path": "The lowest found. A lower one may exist.", "stages": [{"saddle_between": "the reactants' complex and the products' complex, by descents in DFT", "imaginary_mode_cm-1": "59i", "enthalpy_over_the_free_reactants_at_298_K_kJ_mol": {"ωB97M-V": 16.5, "PW6B95-D3(BJ)": 22.4, "PBE0-D3(BJ)": 20.9, "r²SCAN-D4": 31.8, "range": "15.3 kJ/mol, 67% of their mean size", "signs": "agree"}, "of_which_zero_point_kJ_mol": 9.8, "entropy_at_298_K_J_mol_K": -199.8, "parting": ["Rh–N 2.08 Å, order 0.35; summed over that group's 2 donor atoms, 0.64", "Si–Cl 2.19 Å, order 0.93"], "forming": ["Rh–Cl 3.21 Å, order 0.13", "Si–N 1.88 Å, order 0.68"], "charge_on_the_first_reactants_atoms_e": 0.44, "structure_Å": "Rh 0.00 0.00 0.00; C 2.30 0.04 2.34; H 3.15 -0.12 1.66; H 2.62 0.69 3.17; H 1.98 -0.93 2.74; N 1.20 0.61 1.58; C 0.59 1.71 1.82; C 0.75 2.67 2.94; H 1.62 2.44 3.56; H -0.15 2.65 3.58; H 0.84 3.68 2.52; N -0.35 1.96 0.77; C -1.70 2.35 1.21; H -2.13 1.59 1.88; H -1.70 3.33 1.71; H -2.34 2.44 0.32; C -1.32 -0.14 -1.34; O -2.12 -0.18 -2.14; C 0.54 -1.76 -0.30; O 0.89 -2.83 -0.45; Cl 0.09 5.11 0.17; Si 0.38 3.08 -0.56; H -0.91 3.15 -1.30; H 1.74 3.08 0.04; Cl 1.21 1.95 -2.24"}], "lowest_complexes_found": [{"what": "the products' complex", "enthalpy_over_the_free_reactants_at_298_K_kJ_mol": {"ωB97M-V": -83.0, "PW6B95-D3(BJ)": -78.1, "PBE0-D3(BJ)": -77.4, "r²SCAN-D4": -74.2, "range": "8.8 kJ/mol, 11% of their mean size", "signs": "agree"}, "entropy_at_298_K_J_mol_K": -178.9, "parting": ["Rh–N 2.10 Å, order 0.37", "Si–Cl 3.90 Å, order 0.00"], "forming": ["Rh–Cl 2.34 Å, order 0.78", "Si–N 1.75 Å, order 0.97; summed over that group's 2 donor atoms, 1.00"], "other_bonds_between_the_two": ["Rh–Si 3.02 Å, order 0.15"], "charge_on_the_first_reactants_atoms_e": 0.32}, {"what": "the reactants' complex", "enthalpy_over_the_free_reactants_at_298_K_kJ_mol": {"ωB97M-V": -29.5, "PW6B95-D3(BJ)": -27.9, "PBE0-D3(BJ)": -26.8, "r²SCAN-D4": -22.7, "range": "6.8 kJ/mol, 25% of their mean size", "signs": "agree"}, "entropy_at_298_K_J_mol_K": -167.8, "parting": ["Rh–N 2.07 Å, order 0.43; summed over that group's 2 donor atoms, 0.82", "Si–Cl 2.06 Å, order 1.10"], "forming": ["Rh–Cl 4.88 Å, order 0.00", "Si–N 2.69 Å, order 0.11"], "charge_on_the_first_reactants_atoms_e": 0.12}]}], "rates": {"°C": [100, 200, 300, 400], "log10_rate_constant_cm3_per_molecule_and_s": {"ωB97M-V": [-19.2, -18.6, -18.2, -17.9], "PW6B95-D3(BJ)": [-20.1, -19.3, -18.7, -18.3], "PBE0-D3(BJ)": [-19.8, -19.1, -18.6, -18.2], "r²SCAN-D4": [-21.4, -20.3, -19.6, -19.1], "range": [2.2, 1.7, 1.4, 1.2]}, "ωB97M-V_log10_chance_per_collision": [-9.6, -9.1, -8.7, -8.4], "ωB97M-V_limited_at_300_°C_by": "a saddle", "ωB97M-V_tunnelling_factor_at_the_highest_saddle": [1.0, 1.0, 1.0, 1.0]}, "doubts": ["Some of these results are doubtful; see the notes after them."], "notes_on_the_results": {"doubts": ["DFT didn't confirm the potential's lowest saddle for a stage of the singlet path, so the one given is from its next, which was up to 39 kJ/mol higher."]}, "run_times": ["search over shapes, conformers and spins, with the learned potential OrbMol-v2, 4 runs (5 to 20 atoms): 13 to 113 s each on 4 vCPUs (AMD EPYC, Intel Xeon).", "ωB97X-D3(BJ) relaxations and vibrations, and single points in four functionals, in PySCF, 2 runs (6 to 20 atoms): 1,319 to 1,873 s each on 16 vCPUs (AMD EPYC).", "ωB97X-D3(BJ) relaxations and vibrations, and single points in four functionals, in PySCF (5 atoms): 66 s on 4 vCPUs (AMD EPYC).", "ωB97X-D3(BJ) relaxations and vibrations, and single points in four functionals, in PySCF (19 atoms): 1,093 s on 8 vCPUs (AMD EPYC).", "search for a reaction's path, with the learned potential OrbMol-v2, 2 runs (25 atoms): 1,395 to 1,447 s each on 16 vCPUs (AMD EPYC).", "ωB97X-D3(BJ) saddle search and vibrations, and single points in four functionals, in PySCF (25 atoms): 18,976 s on 16 vCPUs (AMD EPYC).", "ωB97X-D3(BJ) descents from a saddle, in PySCF (25 atoms): 5,304 s on 16 vCPUs (Intel Xeon).", "ωB97X-D3(BJ) relaxation of a complex, its vibrations, and single points in four functionals, in PySCF, 2 runs (25 atoms): 5,226 s each on 16 vCPUs (AMD EPYC)."]}